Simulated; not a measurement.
{"film": "amorphous InGaZnO₄", "defect": "an oxygen vacancy", "series": "Oxygen vacancies in amorphous InGaZnO₄, from site to site", "method": "Plane-wave PAW DFT in our DFT code, at the one k-point (¼, ¼, ¼) and at the film's own fixed lattice. r²SCAN found the structures, with the middle of a smooth cutoff at 330 eV in the searches and then at 540 eV. HSE06, DD-PBE0 and HISS are single points at those structures, at 510 eV. DD-PBE0 has 1/ε∞ = 0.276 of exact exchange, by the film's calculated ε∞, and HISS is a double range-separated hybrid. An even number of electrons was relaxed without spin, and then tested for a lower magnetic state in r²SCAN, but in the hybrids only at saddles with a narrow gap. \"HSE06, relaxed\" is no single point, but has each structure converged again in HSE06. At each charge DFT relaxed starting structures about the site, and for a full shell that stayed there a learned potential proposed more. The lowest form at the site was taken, which needn't be the lowest in the cell. Where hops were searched, it then settled, step by step, into any lower minimum that it reaches with its electrons kept, either over less than 0.2 eV or, if that minimum is no hop away, by a way no higher than its lowest hop. Values are for the settled form unless they say otherwise. A vacancy lies at that O site of the perfect film which is left over when all O are matched to those by the least movement, so it can move while trapped electrons stay on some of the same metals. An ionised one often settles at another site, and its main level then includes that move. Annealing, which wasn't done, would let an ionised one find lower sites and the glass close up further about it, and so raise its levels. A hop moves an O or H by over 1.5 Å to another site, or changes what an H is bonded to. It keeps any trapped electrons at every minimum and saddle on its way, and in r²SCAN has a barrier back of at least 0.15 eV. Its barrier is r²SCAN's highest saddle over the start, with no zero-point energy or correction for images. Where it has several, those within 0.1 eV of that one were tested too, and some lower ones, as where its prefactor is large. Its rate adds the waiting time over any of them that lengthens the wait by a quarter or more in some method. An untested one may still be the slowest. A rate is along that one way, and counts no time in any minimum but the start. A hop's end may fall further. A single hop may be undone, so these aren't the activation energies of diffusion. Climbing-image nudged elastic bands (NEBs) ran towards the likeliest neighbouring minima. A saddle was sought at each hump, and any that converged was relaxed down both sides, until saddles, or NEBs with no hump, joined the two ends, or a few rounds had run. The lowest hops found are given, with each sort of end in turn. Rates are from harmonic transition-state theory with quantum modes and no thermal expansion, times Skodje and Truhlar's tunnelling factor for a parabolic barrier. A prefactor is one saddle's rate divided by exp(−barrier/kT), so it includes the zero-point energy, which the barrier leaves out. Every method's rate has r²SCAN's prefactor, in which any other mode within 15 cm⁻¹ of zero counts as 15. The modes are the whole cell's, at the lower cutoff. Structures and charges are r²SCAN's. In, Ga and Zn count as bonded to O within 2.65, 2.35 and 2.5 Å, and to H within 2.45, 2.2 and 2.25. A bond to O is broken or made if it passes that by 0.15 Å on both sides. Coordinates are in Å from the O, the vacant site, the H or the middle of two H.", "film's_making": "The film is modelled by 8 cubic, periodic and stoichiometric cells of 168 atoms, with no surface and no hydrogen of their own. A learned potential cooled each from a melt, at 10 K/ps from 1,900 to 700 K, at no pressure. r²SCAN relaxed the cells to zero pressure, though a cube keeps a shear stress of about 1 GPa, and aged them: it put a vacancy (neutral, and +2) or a proton at each O, or a hydride beside each metal atom, relaxed, undid that and relaxed again, and kept any form that was over 0.04 eV lower with no O–O or metal–metal bond. A wider search can still find lower ones. A sputtered or ALD film isn't made so, and its structure may differ.", "known_errors": "At 34 sites r²SCAN's search was repeated with twice the effort and another seed. Of their 50 lowest barriers, 37 stayed within 0.05 eV. The rest moved by a median of 24%, and three several-fold, mostly as the defect began in another form. At the full cutoff and with opposite finite differences, 12 hops' r²SCAN prefactors moved by 0.08 of a decade (root mean square; 20%), but the harmonic approximation itself wasn't tested. Converged again in cells eight times as large, in r²SCAN at the lower cutoff, 61 barriers moved by 0.10 eV (root mean square; 12% of their mean), and most where the defect rearranges the film widely. Nine more had saddles whose filled level lay over r²SCAN's conduction edge or within 0.3 eV of it, and at least four of those ionised. Even with their electrons kept at the defect, the nine fell by 25% on average (17% in HSE06 at those structures), and two by over 75%. At the same structures, 31 r²SCAN barriers differed in VASP by 0.05 eV (root mean square; 6%). Against the RPA at the same structures, 36 barriers of defects with H were on average 12% lower in r²SCAN, and 7 to 8% in HSE06 and DD-PBE0, while HISS's scattered by 12%. For 24 of bare vacancies, the root mean square difference was 5% in HSE06 and DD-PBE0, 10% in r²SCAN and 14% in HISS. ", "lab_check": "We found no measured barrier or rate that is known to be this defect's, so these values are unchecked. Models of films' anneals and transistors' drift that were built on like calculations have missed their tests against measurements.", "cell": {"atoms": "In24 Ga24 Zn24 O96", "side_Å": 12.92, "film's_density_g/cm³": 5.84}, "site": "cell 8, site 114 (Ga2Zn), an O that was chosen at random, apart from its cell's others", "charges": [{"charge": "+2", "start": {"vacant_O_site_in_the_perfect_film": {"its_metals_(and_how_many_O_each_has)": "Ga at 1.83 Å (4 O), Ga at 1.85 Å (4 O), Zn at 1.96 Å (4 O)", "Bader_charge_e": -1.29, "electron's_potential_energy_over_the_mean_at_O_eV": -0.32}}, "search": "11 relaxations at neighbouring places, 40 NEBs and 43 saddles", "hops": [{"hop": "the vacancy moves", "saddles_on_the_way": 1, "film's_change": {"furthest_move": "O by 1.71 Å", "move_over_0.5_Å": "2 O and 3 Ga", "bonds_broken": "2 In–O and 2 Ga–O", "bonds_made": "3 Ga–O and 1 Zn–O"}, "saddle": {"its_unstable_mode_moves_most": "O", "moving_O's_metals": "Ga at 1.75 Å (3 O), Zn at 1.90 Å (4 O)", "atoms_within_3.5_Å_of_the_moving_O_xyz": "O 0.00 0.00 0.00; Ga 1.37 -0.74 0.80; Zn -1.30 -0.58 -1.26; Ga -2.05 0.40 1.44; O -0.87 0.79 -2.52; O -2.68 0.75 -0.26; In 1.15 1.40 -2.18; O 1.93 0.10 2.24; O -0.91 1.04 2.63; O 2.51 -1.80 -0.10; In -2.01 2.43 -1.35", "imaginary_wavenumber_cm⁻¹": 146}, "end": {"metals_about_the_emptied_site": "In2Ga"}, "end_over_the_start_eV": {"r²SCAN": -0.41, "HSE06": -0.38, "DD-PBE0": -0.34, "HISS": -0.19, "HSE06, relaxed": -0.38}, "barrier_eV": {"r²SCAN": 0.37, "HSE06": 0.41, "DD-PBE0": 0.44, "HISS": 0.53, "HSE06, relaxed": 0.43}, "barrier's_range_across_methods": {"eV": 0.16, "percent_of_their_mean": 37}, "zero-point_change_eV": -0.04, "rates": {"100 °C": {"prefactor_THz": 24.0, "log10_of_the_rate_per_second": {"r²SCAN": 8.3, "HSE06": 7.8, "DD-PBE0": 7.5, "HISS": 6.2, "HSE06, relaxed": 7.6}, "range_in_decades": 2.2}, "250 °C": {"prefactor_THz": 21.0, "log10_of_the_rate_per_second": {"r²SCAN": 9.7, "HSE06": 9.3, "DD-PBE0": 9.1, "HISS": 8.2, "HSE06, relaxed": 9.2}, "range_in_decades": 1.6}, "400 °C": {"prefactor_THz": 20.0, "log10_of_the_rate_per_second": {"r²SCAN": 10.5, "HSE06": 10.2, "DD-PBE0": 10.0, "HISS": 9.3, "HSE06, relaxed": 10.1}, "range_in_decades": 1.2}}}, {"hop": "the vacancy moves", "saddles_on_the_way": 1, "film's_change": {"furthest_move": "O by 1.62 Å", "move_over_0.5_Å": "7 O, 1 In, 3 Zn and 1 Ga", "bonds_broken": "1 In–O, 2 Ga–O and 4 Zn–O", "bonds_made": "4 In–O, 2 Ga–O and 3 Zn–O"}, "saddle": {"its_unstable_mode_moves_most": "O", "moving_O's_metals": "Ga at 1.80 Å (4 O), Zn at 1.98 Å (4 O), Ga at 2.21 Å (6 O)", "atoms_within_3.5_Å_of_the_moving_O_xyz": "O 0.00 0.00 0.00; Ga -1.65 -0.43 -0.57; Zn 1.14 0.21 1.60; Ga -0.74 2.02 0.50; Ga 1.93 -0.75 -1.20; O 1.11 2.21 1.02; O 2.64 -0.32 0.42; O 1.92 0.89 -1.97; O -2.68 1.08 -0.04; O -1.78 -0.13 -2.36; O -0.78 2.66 -1.44; O -1.32 1.72 2.32; O -2.51 -1.94 -0.18; O 0.74 -0.41 3.29", "imaginary_wavenumber_cm⁻¹": 157}, "end": {"metals_about_the_emptied_site": "Ga2Zn"}, "end_over_the_start_eV": {"r²SCAN": 0.39, "HSE06": 0.54, "DD-PBE0": 0.58, "HISS": 0.74, "HSE06, relaxed": 0.57}, "barrier_eV": {"r²SCAN": 1.19, "HSE06": 1.41, "DD-PBE0": 1.46, "HISS": 1.69, "HSE06, relaxed": 1.44}, "barrier's_range_across_methods": {"eV": 0.49, "percent_of_their_mean": 34}, "zero-point_change_eV": -0.07, "rates": {"100 °C": {"prefactor_THz": 12.0, "log10_of_the_rate_per_second": {"r²SCAN": -3.1, "HSE06": -6.0, "DD-PBE0": -6.7, "HISS": -9.7, "HSE06, relaxed": -6.4}, "range_in_decades": 6.7}, "250 °C": {"prefactor_THz": 8.4, "log10_of_the_rate_per_second": {"r²SCAN": 1.4, "HSE06": -0.7, "DD-PBE0": -1.2, "HISS": -3.3, "HSE06, relaxed": -1.0}, "range_in_decades": 4.8}, "400 °C": {"prefactor_THz": 7.2, "log10_of_the_rate_per_second": {"r²SCAN": 3.9, "HSE06": 2.3, "DD-PBE0": 1.9, "HISS": 0.2, "HSE06, relaxed": 2.1}, "range_in_decades": 3.7}}}, {"hop": "the vacancy moves", "saddles_on_the_way": 3, "film's_change": {"furthest_move": "O by 3.13 Å", "move_over_0.5_Å": "6 O, 2 Ga, 1 In and 1 Zn", "bonds_broken": "2 In–O, 4 Ga–O and 4 Zn–O", "bonds_made": "2 In–O, 4 Ga–O and 2 Zn–O"}, "saddle": {"its_unstable_mode_moves_most": "O", "moving_O's_metals": "Ga at 1.85 Å (4 O), Zn at 1.93 Å (4 O), In at 2.47 Å (6 O)", "atoms_within_3.5_Å_of_the_moving_O_xyz": "O 0.00 0.00 0.00; Ga 0.99 -1.02 1.18; Zn -1.38 -0.78 -1.11; Ga -1.74 -0.43 1.62; In 0.86 1.23 -1.96; O -2.68 0.53 0.15; O -1.20 0.65 -2.37; O -0.48 -2.09 1.77; O 2.28 -1.83 0.14; O 1.59 0.10 2.49; O -1.39 0.79 2.89; O 2.41 -0.12 -2.29; In -2.28 2.21 -1.14; O -0.36 3.08 -1.60", "imaginary_wavenumber_cm⁻¹": 135}, "end": {"metals_about_the_emptied_site": "InGa2"}, "end_over_the_start_eV": {"r²SCAN": 0.28, "HSE06": 0.28, "DD-PBE0": 0.28, "HISS": 0.27, "HSE06, relaxed": 0.3}, "barrier_eV": {"r²SCAN": 1.29, "HSE06": 1.32, "DD-PBE0": 1.34, "HISS": 1.4, "HSE06, relaxed": 1.35}, "barrier's_range_across_methods": {"eV": 0.11, "percent_of_their_mean": 8}, "zero-point_change_eV": -0.03, "rates": {"100 °C": {"prefactor_THz": 6.1, "log10_of_the_rate_per_second": {"r²SCAN": -4.6, "HSE06": -5.0, "DD-PBE0": -5.3, "HISS": -6.1, "HSE06, relaxed": -5.4}, "range_in_decades": 1.4}, "250 °C": {"prefactor_THz": 5.7, "log10_of_the_rate_per_second": {"r²SCAN": 0.3, "HSE06": 0.1, "DD-PBE0": -0.2, "HISS": -0.7, "HSE06, relaxed": -0.2}, "range_in_decades": 1.0}, "400 °C": {"prefactor_THz": 5.5, "log10_of_the_rate_per_second": {"r²SCAN": 3.1, "HSE06": 2.9, "DD-PBE0": 2.7, "HISS": 2.3, "HSE06, relaxed": 2.6}, "range_in_decades": 0.8}}}]}, {"charge": "0", "start": {"vacant_O_site_in_the_perfect_film": {"its_metals_(and_how_many_O_each_has)": "Ga at 1.83 Å (4 O), Ga at 1.85 Å (4 O), Zn at 1.96 Å (4 O)", "Bader_charge_e": -1.29, "electron's_potential_energy_over_the_mean_at_O_eV": -0.32}, "trapped_electrons": {"in_a_bond_whose_level_is_mixed_with_r²SCAN's_highest_valence_state,_or_lies_under_it": "Ga with 3 O (and gains 0.59 e), Ga with 3 O (and gains 0.58 e)", "closest_of_those_metals": "Ga–Ga at 2.60 Å, against 3.16 in the perfect film"}}, "search": "12 relaxations at neighbouring places, 23 NEBs and 24 saddles", "ionising": "It can give electrons to the conduction band. In r²SCAN the lowest such way found has its top 1.06 eV over the start. That is only an upper bound, and has no rate, since the band lies well over its true edge at this k-point. That way is lower than any hop that was found at this charge, so in r²SCAN it would probably ionise first.", "hops": [{"hop": "the vacancy moves", "saddles_on_the_way": 1, "film's_change": {"furthest_move": "O by 2.23 Å", "move_over_0.5_Å": "2 O, 2 Zn and 2 Ga", "bonds_broken": "1 In–O, 1 Ga–O and 3 Zn–O", "bonds_made": "1 In–O, 2 Ga–O and 3 Zn–O"}, "saddle": {"its_unstable_mode_moves_most": "O", "moving_O's_metals": "Ga at 1.86 Å (3 O), Zn at 2.03 Å (5 O), Ga at 2.13 Å (4 O)", "atoms_within_3.5_Å_of_the_moving_O_xyz": "O 0.00 0.00 0.00; Ga 0.26 -0.10 -1.83; Zn -0.13 1.37 1.50; Ga -2.05 0.25 -0.55; Ga 2.41 0.03 0.80; O -2.12 1.35 0.89; O 0.71 1.74 -2.07; O -0.05 -2.14 1.85; O 1.89 1.77 1.23; O 1.76 -1.16 -2.22; O 2.32 -2.08 0.27; In 1.37 2.95 -0.46; O -0.61 0.79 3.26", "imaginary_wavenumber_cm⁻¹": 215}, "end": {"trapped_electrons": {"of_the_highest_filled_level": "Zn with 3 O has 22% (and gains 0.47 e), Ga with 3 O has 21% (and gains 0.65 e)", "closest_of_those_metals": "Zn–Ga at 2.35 Å, against 3.21 in the perfect film"}, "metals_about_the_emptied_site": "InGaZn2"}, "end_over_the_start_eV": {"r²SCAN": 1.08, "HSE06": 1.19, "DD-PBE0": 1.23, "HISS": 1.41, "HSE06, relaxed": 1.15}, "barrier_eV": {"r²SCAN": 1.69, "HSE06": 1.8, "DD-PBE0": 1.86, "HISS": 2.16, "HSE06, relaxed": 1.79}, "barrier's_range_across_methods": {"eV": 0.48, "percent_of_their_mean": 26}, "zero-point_change_eV": -0.09, "rates": {"100 °C": {"prefactor_THz": 410.0, "log10_of_the_rate_per_second": {"r²SCAN": -8.1, "HSE06": -9.7, "DD-PBE0": -10.5, "HISS": -14.6, "HSE06, relaxed": -9.5}, "range_in_decades": 6.4}, "250 °C": {"prefactor_THz": 290.0, "log10_of_the_rate_per_second": {"r²SCAN": -1.8, "HSE06": -2.9, "DD-PBE0": -3.5, "HISS": -6.4, "HSE06, relaxed": -2.8}, "range_in_decades": 4.6}, "400 °C": {"prefactor_THz": 240.0, "log10_of_the_rate_per_second": {"r²SCAN": 1.8, "HSE06": 0.9, "DD-PBE0": 0.5, "HISS": -1.8, "HSE06, relaxed": 1.0}, "range_in_decades": 3.6}}}]}], "note_on_the_runs": "A run of rough relaxations has up to four, with the time of all and the steps of the longest.", "run_times": ["rough r²SCAN relaxations of a search, in our DFT code, 6 runs (167 atoms): 264 to 539 s each on 8 vCPUs (AMD EPYC).", "rough r²SCAN bands, with their saddles and descents, in our DFT code, 63 runs (167 atoms): 167 to 1,857 s each on 8 vCPUs (AMD EPYC, Intel Xeon).", "r²SCAN saddle search and single point, in our DFT code, 5 runs (167 atoms): 276 to 602 s each on 8 vCPUs (AMD EPYC).", "single points in HSE06, DD-PBE0, HISS, with the search for lower states, in our DFT code, 7 runs (167 atoms): 40 to 59 s each on one H200.", "HSE06 saddle search and single point, in our DFT code (167 atoms): 32 s on one H100.", "r²SCAN relaxation and single point, in our DFT code, 4 runs (167 atoms): 173 to 222 s each on 8 vCPUs (AMD EPYC).", "HSE06 relaxation and single point, in our DFT code, 4 runs (167 atoms): 21 to 26 s each on one H200.", "the whole cell's rough r²SCAN force constants, by finite differences, in our DFT code, 6 runs (167 atoms): 157 to 200 s each on one H200.", "HSE06 saddle search and single point, in our DFT code, 3 runs (167 atoms): 25 to 37 s each on one H200.", "single points in HSE06, DD-PBE0, HISS, with the search for lower states, in our DFT code (167 atoms): 47 s on one H100."]}